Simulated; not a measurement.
{"material": "amorphous La₄₄Al₃₉Si₁₇ oxide", "family": "silicate, aluminate and oxynitride glasses", "design": {"Al": 39, "Mg": 0, "Sr": 0, "La": 44, "Y": 0, "Sc": 0, "Ta": 0, "Ti": 0, "nitrogen": 0}, "nominal_atomic_percent": {"La": 17.02, "Al": 15.09, "Si": 6.58, "O": 61.31}, "method": "One small cell of this glass, which a learned potential quenched from the melt. r²SCAN in the DFT code relaxed the atoms without spin, in a cell whose volume the potential had set, and HSE06 was run on the result. A gap lies between a cell's highest filled and lowest empty levels at Γ, so tail and defect states count. The formation energy is from the elements' crystals and O₂ and N₂ molecules, with no correction. The quench is many orders of magnitude faster than any real melt's, and the glass has no hydrogen or pores, so a deposited film may be denser or lighter. This composition may crystallise or unmix when it is really melted.", "check_against_measurements": "None of these values has been checked against measurements.", "atoms_in_the_cell": {"Al": 12, "La": 14, "O": 49, "Si": 5}, "shows_crystalline_order": false, "formation_energy_ev_per_atom": -3.379, "r2scan_gap_ev": 3.953, "hse06_gap_ev": 5.088, "relaxation": {"converged": true, "steps": 7, "energy_change_ev": -0.129, "largest_force_left_ev_per_angstrom": 0.024}, "structure_from_the_learned_potential": {"cubic_cell_side_angstrom": 10.501, "positions_angstrom": {"Al": [[6.229, 6.59, 0.285], [5.1, 1.574, 9.111], [3.304, 4.945, 10.391], [9.487, 4.061, 2.748], [10.027, 9.23, 7.28], [5.204, 8.837, 1.998], [1.288, 6.292, 1.784], [3.367, 6.917, 3.711], [5.038, 8.885, 9.125], [2.974, 3.543, 7.407], [3.908, 1.848, 1.069], [4.828, 0.96, 3.948]], "La": [[2.324, 6.886, 7.189], [8.768, 7.256, 2.22], [2.206, 3.316, 3.695], [1.029, 1.989, 0.29], [7.327, 1.036, 6.762], [7.747, 3.14, 10.39], [7.818, 0.756, 2.69], [9.018, 5.473, 5.867], [1.713, 9.675, 4.168], [5.844, 5.086, 8.141], [2.896, 0.329, 7.406], [2.425, 9.091, 0.505], [9.67, 6.18, 9.44], [6.203, 3.992, 3.545]], "O": [[4.364, 2.346, 2.871], [8.585, 9.447, 6.22], [10.399, 7.603, 7.807], [2.535, 7.659, 5.056], [1.548, 2.556, 7.974], [10.26, 5.41, 1.723], [3.596, 0.301, 5.004], [0.863, 7.981, 2.113], [4.255, 2.384, 7.671], [1.029, 9.739, 6.53], [2.56, 0.723, 1.781], [2.946, 3.418, 0.742], [3.262, 4.848, 8.584], [1.027, 1.541, 4.929], [8.248, 5.238, 3.517], [4.774, 9.205, 0.34], [9.083, 8.494, 0.078], [2.396, 5.647, 2.985], [2.821, 4.139, 5.787], [8.819, 0.738, 0.444], [8.153, 9.166, 3.578], [9.682, 2.619, 6.776], [0.218, 2.848, 2.194], [5.567, 2.019, 0.333], [6.385, 7.563, 1.742], [0.408, 4.917, 7.468], [6.004, 7.403, 9.221], [6.683, 2.473, 8.481], [10.148, 3.746, 4.503], [5.504, 10.438, 8.324], [4.786, 6.713, 6.696], [9.979, 3.385, 9.387], [7.981, 3.089, 2.23], [8.862, 1.361, 4.719], [3.325, 8.672, 8.556], [4.973, 6.242, 4.047], [3.649, 8.285, 2.631], [8.112, 5.31, 8.016], [9.156, 10.239, 8.477], [9.58, 7.468, 4.806], [2.067, 6.211, 0.192], [7.731, 5.644, 0.295], [5.625, 10.29, 2.878], [0.596, 10.23, 10.129], [6.221, 1.771, 4.701], [3.414, 1.088, 9.835], [6.492, 5.008, 5.722], [6.984, 7.552, 5.362], [4.993, 5.333, 0.197]], "Si": [[8.317, 8.453, 5.0], [10.111, 2.231, 5.178], [0.139, 3.385, 7.898], [5.757, 6.469, 5.453], [9.46, 9.994, 10.068]]}}, "structure_relaxed_by_dft": {"cubic_cell_side_angstrom": 10.501, "positions_angstrom": {"Al": [[6.212, 6.605, 0.329], [5.104, 1.567, 9.12], [3.283, 4.941, 10.38], [9.468, 4.033, 2.749], [10.026, 9.227, 7.286], [5.195, 8.844, 2.016], [1.284, 6.255, 1.775], [3.344, 6.892, 3.685], [5.049, 8.898, 9.143], [3.018, 3.549, 7.387], [3.902, 1.824, 1.069], [4.819, 0.952, 3.958]], "La": [[2.298, 6.913, 7.189], [8.78, 7.231, 2.23], [2.2, 3.269, 3.664], [1.02, 1.987, 0.271], [7.296, 1.013, 6.781], [7.752, 3.097, 10.384], [7.812, 0.77, 2.698], [9.025, 5.462, 5.86], [1.721, 9.661, 4.143], [5.847, 5.195, 8.165], [2.887, 0.33, 7.44], [2.412, 9.062, 0.49], [9.644, 6.203, 9.448], [6.168, 3.995, 3.566]], "O": [[4.371, 2.339, 2.874], [8.579, 9.426, 6.223], [10.409, 7.604, 7.812], [2.478, 7.597, 5.03], [1.577, 2.6, 7.994], [10.251, 5.381, 1.741], [3.594, 0.28, 5.011], [0.862, 7.94, 2.121], [4.273, 2.37, 7.68], [1.043, 9.697, 6.529], [2.539, 0.72, 1.826], [2.945, 3.402, 0.725], [3.298, 4.877, 8.553], [1.033, 1.562, 4.952], [8.24, 5.219, 3.522], [4.767, 9.216, 0.36], [9.095, 8.5, 0.084], [2.423, 5.601, 2.938], [2.876, 4.101, 5.752], [8.822, 0.737, 0.443], [8.271, 9.207, 3.556], [9.708, 2.649, 6.79], [0.158, 2.785, 2.19], [5.568, 2.02, 0.332], [6.386, 7.576, 1.781], [0.428, 4.946, 7.453], [6.02, 7.422, 9.256], [6.706, 2.451, 8.476], [10.152, 3.747, 4.498], [5.516, 10.435, 8.315], [4.822, 6.795, 6.693], [9.975, 3.412, 9.371], [7.935, 3.078, 2.241], [8.856, 1.372, 4.761], [3.338, 8.668, 8.566], [4.947, 6.237, 4.056], [3.635, 8.297, 2.652], [8.113, 5.359, 7.992], [9.149, 10.245, 8.475], [9.574, 7.441, 4.799], [2.028, 6.191, 0.167], [7.703, 5.636, 0.3], [5.635, 10.295, 2.89], [0.6, 10.224, 10.107], [6.208, 1.762, 4.722], [3.426, 1.046, 9.847], [6.503, 5.067, 5.728], [6.96, 7.609, 5.247], [4.964, 5.367, 0.188]], "Si": [[8.342, 8.461, 4.973], [10.113, 2.248, 5.195], [0.17, 3.419, 7.904], [5.758, 6.511, 5.43], [9.465, 9.995, 10.065]]}}, "run_times": ["a learned potential's quench at 7 K/ps in LAMMPS, 4 melts to a run, 4 runs (398 to 401 atoms): 2,638 to 2,687 s each on 4 vCPUs (AMD EPYC).", "a learned potential's quench of 6 small cells in LAMMPS (80 atoms): 170 s on 4 vCPUs (AMD EPYC).", "r²SCAN relaxation, 6 runs (80 to 83 atoms): 22 to 33 s each on 16 vCPUs (AMD EPYC).", "r²SCAN single point, 6 runs (80 to 83 atoms): 6 to 11 s each on 16 vCPUs (AMD EPYC, Intel Xeon).", "HSE06 single point, 6 runs (80 to 83 atoms): 14 to 32 s each on 16 vCPUs (AMD EPYC, Intel Xeon)."]}